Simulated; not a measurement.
{"formula": "Mg2Pd3", "space_group": "C2/m", "property": "orbital make-up of the electronic states", "method": {"name": "r²SCAN, with Löwdin's projections of the states", "program": "our DFT code", "known_error": "In our tests on 61 crystals, our DFT code and VASP agreed within 0.05 eV on a centre and 1 point on a share nine times in ten, but another choice of orbitals often changes a share by 10 to 60% of itself, and typically moves a centre by 0.1 eV, or by 0.3 for an early metal's d and 0.7 for a metal's p."}, "notes": ["Our DFT code projects the states on free atoms' orbitals, made orthogonal by Löwdin's method, and our own script averages over energy, so counts and shares are approximate.", "A shell's centre is the mean energy of the middle 80% of its filled states, over all its element's atoms, and its marks are the means around their 10% and 90% points. Its count includes its share of the bonds, so a formally empty shell has one too.", "Energies are from the Fermi level, and states are counted down to −12 eV. A shell may have gaps between its marks, so its centre is a mean and needn't be a level. Weight in a distant band can pull a mark far out, and the centre too.", "Densities of states are of both spins, and are converged to about 5%, except beside narrow peaks and in dips. Those at the Fermi level are averaged over about 0.1 eV, so beside a steep edge they take in its tail."], "caution": "Some of these results are doubtful; see the notes after them.", "structure": {"cell": {"a": 14.36, "b": 4.211, "c": 5.474, "beta": 111.24}, "sites": [["Mg", "4i", 0.1982, 0, 0.1118], ["Mg", "4i", 0.4079, 0, 0.6692], ["Pd", "2a", 0, 0, 0], ["Pd", "2c", 0, 0, 0.5], ["Pd", "4i", 0.2051, 0, 0.6172], ["Pd", "4i", 0.3925, 0, 0.1639]], "relaxed_in": "r²SCAN", "starting_structure": "a guess, made by putting other elements into another crystal's structure, and relaxing or resizing it with learned potentials"}, "values": {"filled_shells": {"Pd 4d": {"electrons_per_atom": 9.6, "centre_eV": -2.84, "lower_mark_eV": -4.3, "upper_mark_eV": -1.3}}, "states_at_the_fermi_level_per_eV_per_atom": 0.26, "mean_states_per_eV_per_atom_in_ranges_from_the_fermi_level": {"−1.5 to 0 eV": 0.67, "−0.3 to 0 eV": 0.26, "0 to 0.3 eV": 0.24, "0 to 1.5 eV": 0.29}, "shares_at_the_fermi_level_percent": {"Pd 4d": 37, "the rest": 63}, "states_at_the_fermi_level_per_eV_per_atom_of_its_element": {"Pd 4d": 0.16}}, "ground_state": {"method": "r²SCAN", "program": "our DFT code", "energy_above_hull_meV_per_atom": 0, "magnetic_order": "none"}, "notes_on_the_results": {"notes": ["Within 1.5 eV of the Fermi level the density of states, per eV and atom and averaged over about 0.1 eV, is highest (1.22) at −1.20 eV. Within 1.5 eV of the Fermi level it is lowest (0.24) at +0.35 eV.", "The rest of the states lies in shells that aren't named, such as most elements' outer s, or in no orbital, as between the atoms. At the Fermi level it is so large that the named shells are a poor description. Most metals' empty p shells aren't projected on, so their neighbours' counts and shares take in part of that weight."]}, "run_times": {"this_property": ["Our DFT code, r²SCAN single point with density of states (10 atoms, 567 k-points, 3,328-point k-mesh for the density of states): 51 s on 16 vCPUs (AMD EPYC)."]}}